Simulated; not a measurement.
{"formula": "Ti5Sn3S", "space_group": "P6_3/mcm", "property": "orbital make-up of the electronic states", "method": {"name": "r²SCAN, with Löwdin's projections of the states", "program": "our DFT code", "known_error": "In our tests on 61 crystals, our DFT code and VASP agreed within 0.05 eV on a centre and 1 point on a share nine times in ten, but another choice of orbitals often changes a share by 10 to 60% of itself, and typically moves a centre by 0.1 eV, or by 0.3 for an early metal's d and 0.7 for a metal's p."}, "notes": ["Our DFT code projects the states on free atoms' orbitals, made orthogonal by Löwdin's method, and our own script averages over energy, so counts and shares are approximate.", "A shell's centre is the mean energy of the middle 80% of its filled states, over all its element's atoms, and its marks are the means around their 10% and 90% points. Its count includes its share of the bonds, so a formally empty shell has one too.", "Energies are from the Fermi level, and states are counted down to −17 eV. A shell may have gaps between its marks, so its centre is a mean and needn't be a level. Weight in a distant band can pull a mark far out, and the centre too.", "Densities of states are of both spins, and are converged to about 5%, except beside narrow peaks and in dips. Those at the Fermi level are averaged over about 0.1 eV, so beside a steep edge they take in its tail.", "The rest of the states lies in shells that aren't named, such as most elements' outer s, or in no orbital, as between the atoms. Most metals' empty p shells aren't projected on, so their neighbours' counts and shares take in part of that weight.", "These states are calculated without spin–orbit coupling, which would split Sn 5p."], "values": {"filled_shells": {"Ti 3d": {"electrons_per_atom": 3.0, "centre_eV": -1.74, "lower_mark_eV": -5.5, "upper_mark_eV": -0.3}, "Sn 5s": {"electrons_per_atom": 1.4, "centre_eV": -8.11, "lower_mark_eV": -9.7, "upper_mark_eV": -4.8}, "Sn 5p": {"electrons_per_atom": 3.1, "centre_eV": -3.02, "lower_mark_eV": -6.0, "upper_mark_eV": -1.4}, "S 3p": {"electrons_per_atom": 4.5, "centre_eV": -5.86, "lower_mark_eV": -8.0, "upper_mark_eV": -3.0}}, "states_at_the_fermi_level_per_eV_per_atom": 0.61, "mean_states_per_eV_per_atom_in_ranges_from_the_fermi_level": {"−1.5 to 0 eV": 0.7, "−0.3 to 0 eV": 0.59, "0 to 0.3 eV": 0.68, "0 to 1.5 eV": 1.0}, "shares_at_the_fermi_level_percent": {"Ti 3d": 91, "Sn 5p": 3, "S 3p": 1, "the rest": 4}, "states_at_the_fermi_level_per_eV_per_atom_of_its_element": {"Ti 3d": 1.0, "Sn 5s": 0.004, "Sn 5p": 0.062, "S 3p": 0.067}}, "structure": {"cell": {"a": 8.094, "c": 5.66}, "sites": [["Ti", "4d", "1/3", "2/3", 0], ["Ti", "6g", 0.2476, 0, 0.25], ["Sn", "6g", 0.5978, 0, 0.25], ["S", "2b", 0, 0, 0]], "relaxed_in": "r²SCAN", "starting_structure": "a guess, made by putting other elements into another crystal's structure, and relaxing or resizing it with learned potentials"}, "ground_state": {"method": "r²SCAN", "program": "our DFT code", "energy_above_hull_meV_per_atom": 0, "magnetic_order": "none"}, "notes_on_the_results": {"notes": ["Within 1.5 eV of the Fermi level the density of states, per eV and atom and averaged over about 0.1 eV, is highest (1.74) at +1.00 eV. Within 1.5 eV of the Fermi level it is lowest (0.39) at −1.15 eV."]}, "run_times": {"this_property": ["Our DFT code, r²SCAN single point with density of states (18 atoms, 175 k-points, 1,200-point k-mesh for the density of states): 34 s on 16 vCPUs (AMD EPYC)."]}}